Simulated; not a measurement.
{"formula": "LiAuCm4O8", "space_group": "Cmmm", "property": "Bader charges", "method": {"name": "r²SCAN, with Bader's analysis of the density", "program": "our DFT code", "known_error": "In our tests on over 100 crystals, our DFT code's and VASP's mean charges of an element differed by 0.01 e in the median, and by about 0.3 e at most, in perchlorates, where our DFT code's match a calculation with all the electrons."}, "notes": ["Sites are numbered by element in the order of the structure's list, and are given only where an element's atoms differ by 0.05 e or more.", "A Bader charge is not an oxidation state: in a salt it's usually smaller, and in an alloy it also counts how the atoms share the space.", "Our own script averages the atoms' charges, and gives any maximum of the density on a bond between two like atoms of a non-metal or metalloid to those atoms.", "The values leave out spin–orbit coupling.", "The remaining notes are on the crystal's structure and ground state.", "Nearly all the compounds of Cm from which the hull is built are copies of like elements' compounds, so a missing competing phase is likelier than usual.", "The gap in r²SCAN is typically 20 to 30% too narrow, by our tests.", "With spin–orbit coupling a gap in r²SCAN is usually too narrow, so it needn't be nearer the real one than the gap without.", "r²SCAN can choose the wrong magnetic order, or give one to a crystal that really has none."], "values": {"mean_charges_e": {"Li": 0.9, "Au": 0.99, "Cm": 2.09, "O": -1.28}, "charges_of_unlike_sites_e": {"O1": -1.35, "O2": -1.22}, "mean_basin_volumes_Å3": {"Li": 3.4, "Au": 17.2, "Cm": 16.9, "O": 13.0}}, "structure": {"cell": {"a": 5.638, "b": 12.073, "c": 5.638}, "sites": [["Li", "2a", 0, 0, 0], ["Au", "2c", 0.5, 0, 0.5], ["Cm", "4i", 0, 0.3502, 0], ["Cm", "4j", 0, 0.1503, 0.5], ["O", "8m", 0.25, 0.25, 0.2494], ["O", "8o", 0.2493, 0, 0.2495]], "relaxed_in": "r²SCAN", "starting_structure": "a guess, made by putting other elements into another crystal's structure, with its cell estimated from like compounds, by learned potentials and a fit to DFT's volumes"}, "ground_state": {"method": "r²SCAN", "program": "our DFT code", "energy_above_hull_meV_per_atom": 10, "magnetic_order": "antiferromagnetic"}, "run_times": {"this_property": ["Our DFT code, r²SCAN single point with Bader charges (14 atoms, 200 k-points, spin-polarised): 44 s on 16 vCPUs (Intel Xeon)."]}}